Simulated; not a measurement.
{"formula": "Ti4GaSb", "space_group": "P4/mcc", "property": "Bader charges", "method": {"name": "r²SCAN, with Bader's analysis of the density", "program": "our DFT code", "known_error": "In our tests on over 100 crystals, our DFT code's and VASP's mean charges of an element differed by 0.01 e in the median, and by about 0.3 e at most, in perchlorates, where our DFT code's match a calculation with all the electrons."}, "notes": ["A Bader charge is not an oxidation state: in a salt it's usually smaller, and in an alloy it also counts how the atoms share the space.", "Our own script averages the atoms' charges, and gives any maximum of the density on a bond between two like atoms of a non-metal or metalloid to those atoms.", "Electrons between the atoms, as in an electride, count as an atom's unless the density has a maximum there.", "The values leave out spin–orbit coupling."], "caution": "The crystal's structure or ground state is in some doubt; see the notes after the results.", "structure": {"cell": {"a": 6.286, "c": 5.444}, "sites": [["Ti", "8m", 0.1396, 0.3417, 0], ["Ga", "2a", 0, 0, 0.25], ["Sb", "2c", 0.5, 0.5, 0.25]], "relaxed_in": "r²SCAN", "starting_structure": "a guess, made by putting other elements into a structure that a learned potential had relaxed, and scaling its cell"}, "values": {"mean_charges_e": {"Ti": 0.77, "Ga": -1.66, "Sb": -1.44}, "mean_basin_volumes_Å3": {"Ti": 14.7, "Ga": 22.3, "Sb": 26.4}}, "ground_state": {"method": "r²SCAN", "program": "our DFT code", "energy_above_hull_meV_per_atom": 192, "magnetic_order": "antiferromagnetic"}, "notes_on_the_results": {"notes": ["The remaining notes are on the crystal's structure and ground state.", "Only some starts reach its moments, and DFT often gives such a metal moments that the real one lacks, so this one's may not be real."]}, "run_times": {"this_property": ["Our DFT code, r²SCAN single point with Bader charges (12 atoms, 384 k-points, spin-polarised): 37 s on 16 vCPUs (AMD EPYC)."]}}